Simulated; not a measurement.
{"formula": "KSr2AtO6", "space_group": "R-3", "property": "band gap", "method": {"name": "HSE06, without phonons or spin–orbit coupling, but for the values that name the coupling", "program": "dft", "known_error": "In our tests on 150 semiconductors to which it gave 1 to 4 eV, HSE06 missed the measured gap by 0.3 eV on average, and was up to about 1 eV too narrow in ionic ones."}, "notes": ["The change that spin–orbit coupling makes to the gap is from HSE06 made self-consistent with it.", "In our tests on 16 gaps under 4 eV, HSE06 with the coupling was 0.2 eV narrower than measured on average, and it can be 1 eV narrower in an ionic crystal.", "Coordinates of k are in the reciprocal axes of the conventional cell.", "The remaining notes are on the crystal's structure and ground state.", "Nearly all the compounds of At from which the hull is built are copies of like elements' compounds, so a missing competing phase is likelier than usual.", "Spin–orbit coupling, left out unless a result names it, is strong in At. In our r²SCAN tests it raised four astatides' formation energies by 0.2 eV per At atom, lowered KAtF₄'s by as much, and narrowed the astatides' gaps by up to 0.9 eV."], "values": {"band_gap_eV": 3.09, "gap_type": "indirect", "valence_top_at": "zone-boundary point k = (0.5, 0, 0.5)", "conduction_bottom_at": "Γ", "least_direct_gap_eV": 3.49, "least_direct_gap_at": "Γ", "band_gap_with_spin_orbit_eV": 3.14, "least_direct_gap_with_spin_orbit_eV": 3.54}, "structure": {"cell": {"a": 6.274, "c": 14.592}, "sites": [["K", "3a", 0, 0, 0], ["Sr", "6c", 0, 0, 0.2679], ["At", "3b", 0, 0, 0.5], ["O", "18f", 0.0226, 0.2668, 0.5807]], "relaxed_in": "r²SCAN", "starting_structure": "a guess, made by putting other elements into another crystal's structure, with its cell estimated from like compounds, by learned potentials and a fit to DFT's volumes"}, "ground_state": {"method": "r²SCAN", "program": "dft", "energy_above_hull_meV_per_atom": 0, "band_gap_eV": 1.97, "band_gap_with_spin_orbit_eV": 2.01, "magnetic_order": "none"}, "run_times": {"this_property": ["HSE06 single point (10 atoms, 4×4×4 k-mesh): 14 s on 16 vCPUs (Intel Xeon).", "HSE06 single point with band energies (10 atoms, 3×3×3 k-mesh, bands at 1 k-point): 8 s on 16 vCPUs (Intel Xeon).", "HSE06+SOC single point with band energies (10 atoms, 3×3×3 k-mesh, bands at 1 k-point): 83 s on 16 vCPUs (Intel Xeon).", "Together these used 28 vCPU-minutes."]}}